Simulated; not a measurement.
{"material": "P6₃/mmc Ti₂AlN(10-10) on F-43m GaSb(110)", "family": "metals on semiconductors and insulators", "design": {"substrate": "GaSb", "film": "Ti2AlN", "fit": 1}, "method": "One abrupt interface between two stoichiometric slabs in vacuum, at 0 K, with the film strained to the substrate. Indices are on the axes of each space group's standard setting. Each crystal was relaxed beforehand in r²SCAN+rVV10 in VASP. The learned potential PET-MAD ranked its faces and endings, and with D3 chose the arrangement, and but for magnetic metals and some other magnets set the film's thinning and inner displacements and each slab's far face, which DFT holds as they are. r²SCAN+rVV10 in our DFT code (PAW, 480 eV, dipole correction) relaxed up to 6 Å on each side of the interface, and the same atoms of each slab alone, for up to three pairs of endings. The values are those of the pair with the highest work of separation less the cost of its two cuts, which is the potential's less what the bare slabs gain in DFT. Band edges are those of the unstrained bulk crystals in HSE06, plus any spin–orbit shift from r²SCAN in VASP, lined up by the atoms' potentials in each slab's middle, and followed to the interface along any field there.", "check_against_measurements": {"summary": "The barriers were compared with published measurements on 249 pairs, whatever face was measured and with a pair's two barriers related by its measured gap, and were 0.45 eV off for electrons and 0.53 for holes (root mean square), with the largest misses on wide gaps. Their differences between two substrates under one metal beat predicting none, though for electrons only narrowly without the gaps of over 5 eV, but those between two metals on one substrate didn't: they were 0.44 eV off against 0.38, though 70% of those measured at 0.2 eV or more had the right sign. The works were compared with those of 62 pairs, mostly from liquid drops on ceramics or glass and then raised by 28% (the median by which the solid metals' calculated surface energies exceed their liquids' measured surface tensions), and were 0.76 J/m² too high on average, most of all on nitrides, SiC and diamond, and their differences were worse than predicting none (1.04 against 0.54 J/m²). The dipole is unchecked. Where two metals' barriers were calculated to differ by 0.65 eV or more, the measured difference was typically a third of that, so a ranking of metals is the calculation's, and may not hold in real contacts. The 25 electron barriers that were calculated at 0.6 eV or less, with 1.5 eV or more for holes, were 0.5 eV too low on average. About a fifth of the library was added after this comparison: most of its magnets, ordered alloys and semimetals, every crystal of over 24 atoms, and those with Pr, Nd or a noble gas. Eleven electron barriers with those metals, seven of them Cr's, were then 0.77 eV off, or 0.43 without Cr on BN, which was 2.2 eV too low. Three more were stopped unfinished.", "properties": {"electron barrier": {"bar": "missed, with an error in a change of substrate of 0.63 eV, against a bar of 0.40 and 1.31 for predicting no change", "least_change_taken_as_resolved": "0.65 eV"}, "hole barrier": {"bar": "missed, with an error in a change of substrate of 0.80 eV, against a bar of 0.40 and 1.71 for predicting no change", "least_change_taken_as_resolved": "0.8 eV"}}, "failed": {"a barrier's change between two metals on one substrate": "an error of 0.44 eV, against a bar of 0.40 and 0.38 for predicting no change", "work of separation": "an error in a change of 1.04 J/m², against a bar of 0.45 and 0.54 for predicting no change"}}, "known_limit": "Against measurements of liquid metals on crystals with a gap, this method's works of separation did worse than predicting no change. They are those of ideal, clean faces, and can be many times the measured ones, above all on diamond, SiC and nitrides. Our DFT code often warns that a k-mesh, which is shifted off Γ, lacks the crystal's symmetry. For 107 bulk crystals with that warning, the HSE06 gaps were within 0.1 eV of VASP's. Its effect on the slabs is untested.", "warnings": ["Nothing tests how far the two crystals would react in time, or whether this interface could be grown. Other faces, endings or oxygen contents can give very different values."], "substrate": {"formula": "GaSb", "space_group": "F-43m", "lattice_lengths_A": [6.11, 6.11, 6.11], "face": "(110)", "cells_in_the_ending": 1, "outer_planes_before_relaxing": "GaSb, GaSb at 2.2 Å", "on_the_relaxed_bare_face": "each element's outermost atom lies at a depth of 0.0 Å for Sb and 0.8 Å for Ga", "hse06_gap_eV": 0.61, "r2scan_rvv10_gap_without_spin_orbit_coupling_eV": 0.49, "spin_orbit_coupling_included": true, "bare_ionisation_energy_eV": 4.56, "bare_electron_affinity_eV": 3.94}, "film": {"formula": "Ti2AlN", "space_group": "P6_3/mmc", "lattice_lengths_A": [2.975, 2.975, 13.605], "face": "(10-10)", "cells_in_the_ending": 1, "outer_planes_before_relaxing": "Al, Ti₂ at 0.9 Å, N₂ at 1.7 Å, Ti₂Al at 2.6 Å", "on_the_relaxed_bare_face": "each element's outermost atom lies at a depth of 0.0 Å for Al, 0.8 Å for Ti and 1.5 Å for N", "note": "The lattice lengths are the unstrained crystal's, and the bare levels the strained film's.", "bare_work_function_eV": 4.05}, "fit": "2 cells of Ti₂AlN(10-10) on 3 of GaSb(110), with [1-210] along [001], in 79.2 Å² and 146 atoms; the film is strained by +2.7% and −4.7% in the plane and +1.3% along its normal", "values": {"electron_barrier_eV": 0.51, "hole_barrier_eV": 0.11, "work_of_separation_J_per_m2": 1.11, "shortest_distance_across_A": 2.54, "interface_dipole_eV": -0.4}, "standard_errors": {}, "definitions": {"electron_barrier_eV": "The substrate's conduction edge less the Fermi level.", "hole_barrier_eV": "The Fermi level less the substrate's valence edge.", "work_of_separation_J_per_m2": "The energy to part the interface into two relaxed slabs, with the film still strained.", "shortest_distance_across_A": "The shortest distance between an atom of the substrate and one of the film.", "interface_dipole_eV": "How far joining raises the film's levels against the substrate's, from where a common vacuum level puts them."}, "search": ["the learned potential PET-MAD, with D3's dispersion, relaxed 32 placings, and has a work of separation of 1.26 J/m² for this one", "GaSb ends, before relaxing and in one cell of its face, in GaSb, GaSb at 2.2 Å", "Ti₂AlN ends, before relaxing and in one cell of its face, in Al, Ti₂ at 0.9 Å, N₂ at 1.7 Å, Ti₂Al at 2.6 Å"], "other_endings": [], "bonding": "shortest distance across 2.54 Å (Al–Ga, the film's atom first); contacts within 1.17 times their covalent radii and 0.7 Å of both atoms' shortest: Al–Ga 2.5 per nm² at 2.54–2.74 Å, Ti–Ga 2.5 per nm² at 2.73 Å, Ti–Sb 5.1 per nm² at 2.77–2.89 Å, Al–Sb 2.5 per nm² at 2.92–2.93 Å", "structure": {"cell_A": [[0.0, 6.11, 0.0], [-12.961, 0.0, 0.0], [0.0, 0.0, 50.4]], "symbols": "Ga Sb Ga Sb Ga Sb Ga Sb Ga Sb Ga Sb Ga Sb Ga Sb Ga Sb Ga Sb Ga Sb Ga Sb Ga Sb Ga Sb Ga Sb Ga Sb Ga Sb Ga Sb Ga Sb Ga Sb Ga Sb Ga Sb Ga Sb Ga Sb Ga Sb Ga Sb Ga Sb Ga Sb Ga Sb Ga Sb Ga Sb Ga Sb Ga Sb Al Ti Ti N N Ti Ti Al Ti Ti Al N N Ti Ti Al Ti Ti Al N N Ti Ti Al Ti Ti Al N N Ti Ti Al Ti Ti Al N N Ti Ti Al Al Ti Ti N N Ti Ti Al Ti Ti Al N N Ti Ti Al Ti Ti Al N N Ti Ti Al Ti Ti Al N N Ti Ti Al Ti Ti Al N N Ti Ti Al", "substrate_atoms": 66, "positions_from_the_learned_potential_A": [[-4.33, 0.46, 7.62], [-6.49, 1.74, 6.84], [-6.48, 3.03, 9.18], [-4.32, 4.57, 9.31], [-8.64, 0.01, 11.45], [-6.48, 1.55, 11.41], [-6.48, 3.05, 13.6], [-8.64, 4.58, 13.6], [-8.64, 0.0, 15.76], [-6.48, 1.53, 15.76], [-6.48, 3.05, 17.92], [-8.64, 4.58, 17.92], [-8.64, 0.0, 20.08], [-6.48, 1.53, 20.08], [-6.48, 3.05, 22.24], [-8.64, 4.58, 22.24], [-8.64, 0.09, 24.32], [-6.42, 1.49, 24.34], [-6.37, 3.16, 26.37], [-8.65, 4.49, 26.31], [-8.64, 5.91, 28.44], [-6.56, 1.6, 28.5], [-0.01, 0.46, 7.62], [-2.17, 1.74, 6.84], [-2.16, 3.03, 9.18], [-12.96, 4.57, 9.31], [-4.32, 0.01, 11.45], [-2.16, 1.55, 11.41], [-2.16, 3.05, 13.6], [-4.32, 4.58, 13.6], [-4.32, 0.0, 15.76], [-2.16, 1.53, 15.76], [-2.16, 3.05, 17.92], [-4.32, 4.58, 17.92], [-4.32, 0.0, 20.08], [-2.16, 1.53, 20.08], [-2.16, 3.05, 22.24], [-4.32, 4.58, 22.24], [-4.24, 6.06, 24.45], [-2.16, 1.58, 24.48], [-2.17, 2.94, 26.83], [-4.23, 4.65, 26.71], [-4.25, 0.02, 29.03], [-2.16, 1.74, 29.24], [-8.65, 0.46, 7.62], [-10.81, 1.74, 6.84], [-10.8, 3.03, 9.18], [-8.64, 4.57, 9.31], [-12.96, 0.01, 11.45], [-10.8, 1.55, 11.41], [-10.8, 3.05, 13.6], [0.0, 4.58, 13.6], [0.0, 0.0, 15.76], [-10.8, 1.53, 15.76], [-10.8, 3.05, 17.92], [0.0, 4.58, 17.92], [0.0, 0.0, 20.08], [-10.8, 1.53, 20.08], [-10.8, 3.05, 22.24], [0.0, 4.58, 22.24], [-0.08, 6.06, 24.44], [-10.87, 1.5, 24.34], [-10.92, 3.16, 26.37], [-0.11, 4.65, 26.7], [-0.08, 0.01, 29.02], [-10.72, 1.59, 28.5], [-2.17, 1.34, 43.56], [-4.39, 5.92, 42.82], [-12.91, 5.92, 42.82], [-11.77, 1.34, 42.17], [-5.54, 1.34, 42.17], [-6.58, 5.92, 41.22], [-10.72, 5.92, 41.22], [-2.17, 5.92, 41.18], [-4.33, 4.39, 40.38], [-0.01, 4.39, 40.38], [-8.65, 4.4, 40.28], [-11.87, 5.92, 39.5], [-5.44, 5.92, 39.5], [-6.52, 1.34, 38.61], [-10.78, 1.34, 38.61], [-2.17, 1.34, 38.66], [-4.3, 5.93, 37.77], [-0.05, 5.9, 37.77], [-8.65, 5.92, 37.78], [-11.89, 1.34, 36.9], [-5.41, 1.34, 36.9], [-6.52, 5.92, 36.02], [-10.78, 5.92, 36.02], [-2.17, 5.92, 36.04], [-4.3, 4.4, 35.19], [-0.05, 4.39, 35.19], [-8.65, 4.41, 35.19], [-11.94, 5.92, 34.28], [-5.36, 5.92, 34.28], [-6.49, 1.33, 33.43], [-10.81, 1.33, 33.43], [-2.17, 1.31, 33.55], [-4.23, 5.92, 32.52], [-0.11, 5.92, 32.52], [-8.65, 5.91, 32.73], [-12.02, 4.38, 31.68], [-5.29, 4.38, 31.68], [-6.32, 5.94, 30.79], [-10.98, 5.94, 30.79], [-8.65, 4.35, 30.45], [-2.17, 4.39, 43.56], [-4.39, 2.86, 42.82], [-12.91, 2.86, 42.82], [-11.77, 4.39, 42.17], [-5.54, 4.39, 42.17], [-6.58, 2.87, 41.22], [-10.72, 2.86, 41.22], [-2.17, 2.86, 41.18], [-4.33, 1.34, 40.38], [-0.01, 1.33, 40.38], [-8.65, 1.34, 40.28], [-11.87, 2.86, 39.5], [-5.44, 2.87, 39.5], [-6.52, 4.39, 38.61], [-10.78, 4.39, 38.61], [-2.17, 4.39, 38.66], [-4.3, 2.88, 37.77], [-0.05, 2.85, 37.77], [-8.65, 2.87, 37.78], [-11.89, 4.39, 36.9], [-5.41, 4.39, 36.9], [-6.52, 2.87, 36.01], [-10.78, 2.87, 36.01], [-2.17, 2.87, 36.04], [-4.3, 1.34, 35.19], [-0.04, 1.33, 35.19], [-8.65, 1.33, 35.19], [-11.94, 2.87, 34.28], [-5.37, 2.87, 34.29], [-6.48, 4.4, 33.42], [-10.82, 4.4, 33.42], [-2.17, 4.42, 33.53], [-4.2, 2.86, 32.56], [-0.14, 2.86, 32.56], [-8.65, 2.9, 32.8], [-12.0, 1.35, 31.72], [-5.3, 1.35, 31.72], [-6.37, 2.87, 30.95], [-10.93, 2.87, 30.94], [-8.65, 1.44, 30.6]], "relaxed_positions_A": [[-4.33, 0.46, 7.62], [-6.49, 1.74, 6.84], [-6.48, 3.03, 9.18], [-4.32, 4.57, 9.31], [-8.64, 0.01, 11.45], [-6.48, 1.55, 11.41], [-6.48, 3.05, 13.6], [-8.64, 4.58, 13.6], [-8.64, 0.0, 15.76], [-6.48, 1.53, 15.76], [-6.48, 3.05, 17.92], [-8.64, 4.58, 17.92], [-8.64, 0.0, 20.08], [-6.48, 1.53, 20.08], [-6.48, 3.05, 22.24], [-8.64, 4.58, 22.24], [-8.64, 0.1, 24.31], [-6.4, 1.48, 24.35], [-6.38, 3.16, 26.35], [-8.64, 4.5, 26.3], [-8.64, 5.9, 28.45], [-6.6, 1.59, 28.52], [-0.01, 0.46, 7.62], [-2.17, 1.74, 6.84], [-2.16, 3.03, 9.18], [-12.96, 4.57, 9.31], [-4.32, 0.01, 11.45], [-2.16, 1.55, 11.41], [-2.16, 3.05, 13.6], [-4.32, 4.58, 13.6], [-4.32, 0.0, 15.76], [-2.16, 1.53, 15.76], [-2.16, 3.05, 17.92], [-4.32, 4.58, 17.92], [-4.32, 0.0, 20.08], [-2.16, 1.53, 20.08], [-2.16, 3.05, 22.24], [-4.32, 4.58, 22.24], [-4.24, 6.05, 24.45], [-2.16, 1.57, 24.47], [-2.16, 2.91, 26.8], [-4.22, 4.64, 26.72], [-4.27, -0.03, 29.06], [-2.16, 1.71, 29.19], [-8.65, 0.46, 7.62], [-10.81, 1.74, 6.84], [-10.8, 3.03, 9.18], [-8.64, 4.57, 9.31], [-12.96, 0.01, 11.45], [-10.8, 1.55, 11.41], [-10.8, 3.05, 13.6], [0.0, 4.58, 13.6], [0.0, 0.0, 15.76], [-10.8, 1.53, 15.76], [-10.8, 3.05, 17.92], [0.0, 4.58, 17.92], [0.0, 0.0, 20.08], [-10.8, 1.53, 20.08], [-10.8, 3.05, 22.24], [0.0, 4.58, 22.24], [-0.08, 6.05, 24.45], [-10.88, 1.48, 24.35], [-10.91, 3.16, 26.35], [-0.1, 4.64, 26.72], [-0.06, -0.03, 29.05], [-10.69, 1.59, 28.52], [-2.17, 1.36, 43.56], [-4.39, 5.94, 42.82], [-12.91, 5.94, 42.82], [-11.77, 1.36, 42.17], [-5.53, 1.36, 42.17], [-6.58, 5.94, 41.23], [-10.72, 5.94, 41.23], [-2.17, 5.94, 41.19], [-4.33, 4.41, 40.38], [-0.01, 4.41, 40.38], [-8.65, 4.42, 40.28], [-11.86, 5.94, 39.5], [-5.44, 5.94, 39.5], [-6.52, 1.36, 38.62], [-10.78, 1.35, 38.62], [-2.17, 1.35, 38.67], [-4.3, 5.95, 37.77], [-0.05, 5.92, 37.78], [-8.65, 5.94, 37.78], [-11.89, 1.36, 36.91], [-5.41, 1.36, 36.91], [-6.53, 5.94, 36.02], [-10.77, 5.94, 36.02], [-2.17, 5.94, 36.05], [-4.29, 4.42, 35.2], [-0.05, 4.41, 35.2], [-8.65, 4.43, 35.2], [-11.93, 5.94, 34.29], [-5.37, 5.94, 34.29], [-6.52, 1.35, 33.43], [-10.78, 1.35, 33.43], [-2.17, 1.33, 33.54], [-4.25, 5.94, 32.55], [-0.09, 5.94, 32.55], [-8.65, 5.91, 32.71], [-12.03, 4.4, 31.71], [-5.27, 4.4, 31.71], [-6.35, 5.95, 30.81], [-10.95, 5.95, 30.81], [-8.65, 4.31, 30.43], [-2.17, 4.41, 43.56], [-4.39, 2.88, 42.82], [-12.91, 2.88, 42.82], [-11.77, 4.41, 42.17], [-5.53, 4.41, 42.17], [-6.58, 2.89, 41.23], [-10.72, 2.88, 41.23], [-2.17, 2.88, 41.19], [-4.33, 1.36, 40.38], [-0.01, 1.35, 40.38], [-8.65, 1.36, 40.28], [-11.86, 2.88, 39.5], [-5.44, 2.89, 39.5], [-6.52, 4.41, 38.62], [-10.78, 4.41, 38.62], [-2.17, 4.41, 38.67], [-4.3, 2.9, 37.77], [-0.05, 2.86, 37.78], [-8.65, 2.89, 37.78], [-11.89, 4.41, 36.91], [-5.41, 4.41, 36.91], [-6.54, 2.88, 36.01], [-10.77, 2.89, 36.01], [-2.17, 2.88, 36.03], [-4.29, 1.35, 35.2], [-0.05, 1.35, 35.2], [-8.65, 1.34, 35.2], [-11.92, 2.88, 34.3], [-5.38, 2.88, 34.3], [-6.5, 4.42, 33.44], [-10.8, 4.42, 33.44], [-2.17, 4.44, 33.54], [-4.22, 2.89, 32.61], [-0.12, 2.89, 32.6], [-8.65, 2.92, 32.82], [-12.03, 1.38, 31.73], [-5.27, 1.38, 31.73], [-6.37, 2.9, 30.96], [-10.94, 2.9, 30.95], [-8.65, 1.48, 30.61]], "largest_force_eV_per_A": 0.033}, "run_times": ["structure search with the learned potential PET-MAD and D3 (146 atoms): 244 s on 16 vCPUs (AMD EPYC).", "r²SCAN+rVV10 potentials and edges of a bulk crystal in our DFT code (2 atoms): 4 s on 16 vCPUs (AMD EPYC).", "HSE06 band edges of a bulk crystal in our DFT code (2 atoms): 8 s on 16 vCPUs (AMD EPYC).", "r²SCAN+rVV10 relaxation of a slab in our DFT code, 3 runs (66 to 146 atoms): 51 to 511 s each on 16 vCPUs (AMD EPYC).", "r²SCAN+rVV10 single point of a slab in our DFT code (146 atoms): 286 s on 60 vCPUs (AMD EPYC).", "r²SCAN+rVV10 single point of a slab in our DFT code, 2 runs (66 to 80 atoms): 75 to 131 s each on 16 vCPUs (AMD EPYC)."]}